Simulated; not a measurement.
{"formula": "CuRu2O6", "space_group": "P4_2/mnm", "property": "Bader charges", "method": {"name": "r²SCAN+U (U = 3 eV on Cu), with Bader's analysis of the density", "program": "our DFT code", "known_error": "In our tests on over 100 crystals, our DFT code's and VASP's mean charges of an element differed by 0.01 e in the median, and by about 0.3 e at most, in perchlorates, where our DFT code's match a calculation with all the electrons."}, "notes": ["A Bader charge is not an oxidation state: in a salt it's usually smaller, and in an alloy it also counts how the atoms share the space.", "Our own script averages the atoms' charges, and gives any maximum of the density on a bond between two like atoms of a non-metal or metalloid to those atoms.", "Electrons between the atoms, as in an electride, count as an atom's unless the density has a maximum there.", "The remaining notes are on the crystal's structure and ground state.", "r²SCAN+U can choose the wrong magnetic order, or give one to a crystal that really has none."], "caution": "The crystal's structure or ground state is in some doubt; see the notes after the results.", "values": {"mean_charges_e": {"Cu": 1.29, "Ru": 2.1, "O": -0.91}, "mean_basin_volumes_Å3": {"Cu": 8.5, "Ru": 9.8, "O": 10.8}}, "structure": {"cell": {"a": 4.506, "c": 9.156}, "sites": [["Cu", "2a", 0, 0, 0], ["Ru", "4e", 0, 0, 0.3323], ["O", "4f", 0.3067, 0.3067, 0], ["O", "8j", 0.2959, 0.2959, 0.3234]], "relaxed_in": "r²SCAN+U (U = 3 eV on Cu)", "starting_structure": "a guess, made by putting other elements into another crystal's structure, and relaxing or resizing it with learned potentials"}, "ground_state": {"method": "r²SCAN+U", "program": "our DFT code", "energy_above_hull_meV_per_atom": 1, "magnetic_order": "ferrimagnetic"}, "notes_on_the_results": {"notes": ["The remaining notes are on the crystal's structure and ground state.", "In its magnetic order, a distortion strains the crystal by up to 0.3% and shifts atoms by up to 0.03 Å, which is averaged out in the structure that is given.", "The crystal comes out as a metal with its U, which suits insulators: a U favours moments, and an order of charges or orbitals that would open a gap can be missed.", "The ground state leaves out spin–orbit coupling, which is strong on Ru, and can change or remove the moments, and with them the order and any gap."]}, "run_times": {"this_property": ["Our DFT code, r²SCAN+U single point with Bader charges (18 atoms, 486 k-points, spin-polarised): 58 s on 16 vCPUs (AMD EPYC)."]}}